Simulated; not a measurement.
{"material": "I4₁/amd ScPO₄(100) on Fm-3m GeTe(110)", "family": "junctions of semiconductors and insulators", "design": {"substrate": "GeTe Fm-3m", "film": "ScPO4", "fit": 1}, "method": "One abrupt interface between two stoichiometric slabs in vacuum, at 0 K, with the film strained to the substrate. Indices are on the axes of each space group's standard setting. Each crystal was relaxed beforehand in r²SCAN+rVV10 in VASP. The learned potential PET-MAD ranked its faces and endings, and with D3 chose the arrangement, and but for magnetic metals and some other magnets set the film's thinning and inner displacements and each slab's far face, which DFT holds as they are. r²SCAN+rVV10 in our DFT code (PAW, 480 eV, dipole correction) relaxed up to 6 Å on each side of the interface, and the same atoms of each slab alone, for up to three pairs of endings. The values are those of the pair with the highest work of separation less the cost of its two cuts, which is the potential's less what the bare slabs gain in DFT. Band edges are those of the unstrained bulk crystals in HSE06, plus any spin–orbit shift from r²SCAN in VASP, lined up by the atoms' potentials in each slab's middle, and followed to the interface along any field there.", "check_against_measurements": {"summary": "The valence offsets were compared with published measurements on 103 pairs, whatever face was measured, and the conduction offsets on 40, many of them derived from measured gaps. They were 0.91 and 0.93 eV off (root mean square). Half of the valence offsets were within 0.38 eV, but 19 missed by over 1 eV, and the worst by 3.9 eV. Sorted afterwards, those with a face that is said to be made neutral by a partly filled plane, or with a warning of a field, did no better than predicting no change, and those with a gap of over 6 eV were about 1.2 eV off. The work and the dipole are unchecked. About a fifth of the library was added after this comparison: most of its magnets, ordered alloys and semimetals, every crystal of over 24 atoms, and those with Pr, Nd or a noble gas.", "properties": {"valence offset": {"bar": "missed, with a mean error in a change of 0.92 eV, against a bar of 0.35 and 1.76 for predicting no change", "least_change_taken_as_resolved": "0.95 eV"}, "conduction offset": {"bar": "missed, with a mean error in a change of 0.70 eV, against a bar of 0.35 and 1.42 for predicting no change", "least_change_taken_as_resolved": "0.95 eV"}}}, "known_limit": "Our DFT code often warns that a k-mesh, which is shifted off Γ, lacks the crystal's symmetry. For 107 bulk crystals with that warning, the HSE06 gaps were within 0.1 eV of VASP's. Its effect on the slabs is untested.", "warnings": ["Spin–orbit coupling may close or invert GeTe's gap, which these edges don't allow for, so they may be out by a few tenths of an eV.", "Nothing tests how far the two crystals would react in time, or whether this interface could be grown. Other faces, endings or oxygen contents can give very different values."], "substrate": {"formula": "GeTe", "space_group": "Fm-3m", "lattice_lengths_A": [5.945, 5.945, 5.945], "face": "(110)", "cells_in_the_ending": 1, "outer_planes_before_relaxing": "GeTe, GeTe at 2.1 Å", "on_the_relaxed_bare_face": "each element's outermost atom lies at a depth of 0.0 Å for Te and 0.3 Å for Ge", "hse06_gap_eV": 0.28, "r2scan_rvv10_gap_without_spin_orbit_coupling_eV": 0.12, "spin_orbit_coupling_included": true, "bare_ionisation_energy_eV": 4.57, "bare_electron_affinity_eV": 4.29}, "film": {"formula": "ScPO4", "space_group": "I4_1/amd", "lattice_lengths_A": [6.562, 6.562, 5.797], "face": "(100)", "cells_in_the_ending": 1, "outer_planes_before_relaxing": "O₂, Sc₂P₂O₄ at 1.2 Å, O₂ at 2.4 Å", "on_the_relaxed_bare_face": "each element's outermost atom lies at a depth of 0.0 Å for O, 1.1 Å for P and 1.3 Å for Sc", "note": "The lattice lengths are the unstrained crystal's, and the bare levels the strained film's.", "hse06_gap_eV": 6.71, "r2scan_rvv10_gap_without_spin_orbit_coupling_eV": 5.22, "spin_orbit_coupling_included": false, "bare_ionisation_energy_eV": 9.16, "bare_electron_affinity_eV": 2.45}, "fit": "2 cells of ScPO₄(100) on 3 of GeTe(110), with [001] along [001], in 75.0 Å² and 210 atoms; the film is strained by +2.5% and −3.9% in the plane and −0.1% along its normal", "values": {"valence_offset_eV": -4.48, "conduction_offset_eV": 1.95, "work_of_separation_J_per_m2": 0.54, "shortest_distance_across_A": 2.3, "interface_dipole_eV": 0.12, "alignment": "straddling (type I), with the lower conduction edge in GeTe and the higher valence edge in GeTe"}, "standard_errors": {}, "definitions": {"valence_offset_eV": "The film's valence edge less the substrate's.", "conduction_offset_eV": "The film's conduction edge less the substrate's.", "work_of_separation_J_per_m2": "The energy to part the interface into two relaxed slabs, with the film still strained.", "shortest_distance_across_A": "The shortest distance between an atom of the substrate and one of the film.", "interface_dipole_eV": "How far joining raises the film's levels against the substrate's, from where a common vacuum level puts them."}, "search": ["the learned potential PET-MAD, with D3's dispersion, relaxed 32 placings, and has a work of separation of 0.58 J/m² for this one", "GeTe ends, before relaxing and in one cell of its face, in GeTe, GeTe at 2.1 Å", "ScPO₄ ends, before relaxing and in one cell of its face, in O₂, Sc₂P₂O₄ at 1.2 Å, O₂ at 2.4 Å"], "other_endings": [], "bonding": "shortest distance across 2.30 Å (O–Ge, the film's atom first); contacts within 1.17 times their covalent radii and 0.7 Å of both atoms' shortest: Sc–Te 4.0 per nm² at 3.27–3.54 Å", "structure": {"cell_A": [[0.0, 5.945, 0.0], [-12.611, 0.0, 0.0], [0.0, 0.0, 56.0]], "symbols": "Ge Te Ge Te Ge Te Ge Te Ge Te Ge Te Ge Te Ge Te Ge Te Ge Te Ge Te Ge Te Ge Te Ge Te Ge Te Ge Te Ge Te Ge Te Ge Te Ge Te Ge Te Ge Te Ge Te Ge Te Ge Te Ge Te Ge Te Ge Te Ge Te Ge Te Ge Te Ge Te Ge Te O O Sc Sc P P O O O O O O O O Sc Sc P P O O O O O O O O Sc Sc P P O O O O O O O O Sc Sc P P O O O O O O O O Sc Sc P P O O O O O O O O Sc Sc P P O O O O O O O O Sc Sc P P O O O O O O O O Sc Sc P P O O O O O O O O Sc Sc P P O O O O O O O O Sc Sc P P O O O O O O O O Sc Sc P P O O O O O O O O Sc Sc P P O O O O O O", "substrate_atoms": 66, "positions_from_the_learned_potential_A": [[-8.4, 0.17, 7.4], [-8.4, 2.89, 7.11], [-6.3, 3.04, 8.99], [-6.3, 5.88, 9.24], [-8.41, 0.19, 11.52], [-8.41, 2.92, 11.44], [-6.31, 2.97, 13.47], [-6.31, 0.0, 13.47], [-8.41, 0.0, 15.57], [-8.41, 2.97, 15.57], [-6.31, 2.97, 17.68], [-6.31, 0.0, 17.68], [-8.41, 0.0, 19.78], [-8.41, 2.97, 19.78], [-6.31, 2.97, 21.88], [-6.31, 0.0, 21.88], [-8.41, 0.14, 23.97], [-8.41, 2.91, 23.95], [-6.33, 3.06, 26.23], [-6.38, 5.89, 26.04], [-8.42, 0.15, 28.03], [-8.42, 2.89, 28.16], [-4.2, 0.17, 7.4], [-4.2, 2.89, 7.11], [-2.1, 3.04, 8.99], [-2.1, 5.88, 9.24], [-4.2, 0.19, 11.52], [-4.2, 2.92, 11.44], [-2.1, 2.97, 13.47], [-2.1, 0.0, 13.47], [-4.2, 0.0, 15.57], [-4.2, 2.97, 15.57], [-2.1, 2.97, 17.68], [-2.1, 0.0, 17.68], [-4.2, 0.0, 19.78], [-4.2, 2.97, 19.78], [-2.1, 2.97, 21.88], [-2.1, 0.0, 21.88], [-4.22, 0.17, 23.91], [-4.21, 2.92, 23.94], [-2.1, 3.05, 26.28], [-2.08, 5.89, 26.21], [-4.25, 0.17, 28.07], [-4.2, 2.94, 28.19], [-12.61, 0.17, 7.4], [-12.61, 2.89, 7.11], [-10.51, 3.04, 8.99], [-10.51, 5.88, 9.24], [-12.61, 0.19, 11.52], [-0.0, 2.92, 11.44], [-10.51, 2.97, 13.47], [-10.51, 0.0, 13.47], [0.0, 0.0, 15.57], [0.0, 2.97, 15.57], [-10.51, 2.97, 17.68], [-10.51, 0.0, 17.68], [0.0, 0.0, 19.78], [0.0, 2.97, 19.78], [-10.51, 2.97, 21.88], [-10.51, 0.0, 21.88], [-12.59, 0.16, 23.91], [-12.61, 2.91, 23.94], [-10.49, 3.04, 26.19], [-10.46, 5.86, 26.02], [-12.56, 0.17, 28.09], [-0.01, 2.91, 28.18], [-6.93, 2.74, 48.89], [-3.78, 3.35, 48.89], [-10.08, 5.18, 47.63], [-6.93, 0.9, 47.64], [-6.93, 3.77, 47.81], [-3.78, 2.31, 47.81], [-8.08, 4.82, 47.82], [-8.94, 1.26, 47.82], [-5.79, 4.83, 47.82], [-4.92, 1.26, 47.83], [-3.78, 3.21, 46.52], [-6.93, 2.88, 46.52], [-10.08, 5.77, 45.63], [-6.93, 0.32, 45.63], [-6.93, 2.35, 44.46], [-10.08, 3.74, 44.46], [-10.08, 0.79, 44.44], [-6.93, 5.3, 44.44], [-4.95, 1.79, 44.44], [-5.76, 4.3, 44.44], [-8.92, 1.8, 44.45], [-8.1, 4.29, 44.45], [-6.95, 0.31, 43.25], [-10.07, 5.78, 43.25], [-6.92, 2.81, 42.35], [-10.1, 3.28, 42.35], [-10.09, 5.29, 41.16], [-6.93, 0.79, 41.16], [-6.93, 3.77, 41.16], [-10.08, 2.32, 41.16], [-8.1, 4.77, 41.16], [-8.91, 1.32, 41.16], [-5.78, 4.78, 41.16], [-4.93, 1.31, 41.16], [-10.1, 3.28, 39.97], [-6.92, 2.81, 39.97], [-10.07, 5.78, 39.07], [-6.94, 0.31, 39.07], [-6.94, 2.32, 37.88], [-10.08, 3.76, 37.88], [-10.09, 0.8, 37.88], [-6.93, 5.29, 37.88], [-4.95, 1.8, 37.88], [-5.76, 4.29, 37.88], [-8.93, 1.81, 37.88], [-8.09, 4.28, 37.88], [-6.95, 0.31, 36.7], [-10.07, 5.78, 36.69], [-6.92, 2.81, 35.79], [-10.1, 3.28, 35.79], [-10.08, 5.31, 34.65], [-6.93, 0.77, 34.65], [-6.93, 3.77, 34.62], [-10.08, 2.32, 34.61], [-8.09, 4.76, 34.59], [-8.92, 1.33, 34.59], [-5.76, 4.77, 34.6], [-4.94, 1.31, 34.59], [-10.09, 3.29, 33.42], [-6.92, 2.81, 33.41], [-10.1, 5.8, 32.52], [-6.9, 0.27, 32.51], [-6.94, 2.26, 31.43], [-10.06, 3.83, 31.43], [-10.08, 0.8, 31.29], [-6.91, 5.29, 31.28], [-4.93, 1.83, 31.33], [-5.77, 4.25, 31.24], [-8.93, 1.83, 31.33], [-8.07, 4.27, 31.3], [-6.9, 0.33, 30.12], [-3.73, 5.81, 30.14], [-0.63, 2.74, 48.89], [-10.08, 3.35, 48.89], [-3.78, 5.18, 47.63], [-0.63, 0.9, 47.64], [-0.63, 3.77, 47.81], [-10.08, 2.31, 47.81], [-1.77, 4.82, 47.82], [-2.63, 1.26, 47.82], [-12.09, 4.83, 47.82], [-11.23, 1.26, 47.83], [-10.09, 3.21, 46.52], [-0.62, 2.88, 46.52], [-3.78, 5.77, 45.63], [-0.63, 0.32, 45.63], [-0.63, 2.35, 44.46], [-3.78, 3.74, 44.46], [-3.78, 0.79, 44.44], [-0.63, 5.3, 44.44], [-11.25, 1.79, 44.44], [-12.07, 4.3, 44.44], [-2.61, 1.8, 44.45], [-1.79, 4.29, 44.45], [-0.64, 0.31, 43.25], [-3.76, 5.78, 43.25], [-0.61, 2.81, 42.35], [-3.79, 3.28, 42.35], [-3.78, 5.29, 41.16], [-0.62, 0.79, 41.16], [-0.63, 3.77, 41.16], [-3.78, 2.32, 41.16], [-1.8, 4.77, 41.16], [-2.61, 1.32, 41.16], [-12.08, 4.78, 41.16], [-11.24, 1.31, 41.16], [-3.8, 3.28, 39.97], [-0.61, 2.81, 39.97], [-3.77, 5.78, 39.07], [-0.64, 0.31, 39.07], [-0.63, 2.32, 37.88], [-3.78, 3.76, 37.88], [-3.78, 0.8, 37.88], [-0.62, 5.29, 37.88], [-11.25, 1.8, 37.88], [-12.07, 4.29, 37.88], [-2.62, 1.81, 37.88], [-1.78, 4.28, 37.88], [-0.64, 0.31, 36.7], [-3.76, 5.78, 36.69], [-0.61, 2.81, 35.79], [-3.79, 3.28, 35.79], [-3.78, 5.31, 34.66], [-0.62, 0.78, 34.66], [-0.62, 3.77, 34.61], [-3.78, 2.32, 34.61], [-1.79, 4.76, 34.6], [-2.61, 1.33, 34.59], [-12.07, 4.78, 34.59], [-11.25, 1.32, 34.59], [-3.78, 3.28, 33.41], [-0.62, 2.81, 33.41], [-3.76, 5.79, 32.51], [-0.64, 0.28, 32.51], [-0.6, 2.29, 31.41], [-3.78, 3.79, 31.41], [-3.76, 0.82, 31.33], [-0.63, 5.27, 31.31], [-11.23, 1.84, 31.26], [-12.07, 4.27, 31.3], [-2.61, 1.85, 31.31], [-1.78, 4.23, 31.28], [-0.67, 0.3, 30.13], [-10.08, 5.78, 30.12]], "relaxed_positions_A": [[-8.4, 0.17, 7.4], [-8.4, 2.89, 7.11], [-6.3, 3.04, 8.99], [-6.3, 5.88, 9.24], [-8.41, 0.19, 11.52], [-8.41, 2.92, 11.44], [-6.31, 2.97, 13.47], [-6.31, 0.0, 13.47], [-8.41, 0.0, 15.57], [-8.41, 2.97, 15.57], [-6.31, 2.97, 17.68], [-6.31, 0.0, 17.68], [-8.41, 0.0, 19.78], [-8.41, 2.97, 19.78], [-6.31, 2.97, 21.88], [-6.31, 0.0, 21.88], [-8.41, 0.17, 23.89], [-8.41, 2.94, 23.97], [-6.34, 3.11, 26.24], [-6.37, 5.92, 26.04], [-8.42, 0.13, 27.98], [-8.4, 2.9, 28.24], [-4.2, 0.17, 7.4], [-4.2, 2.89, 7.11], [-2.1, 3.04, 8.99], [-2.1, 5.88, 9.24], [-4.2, 0.19, 11.52], [-4.2, 2.92, 11.44], [-2.1, 2.97, 13.47], [-2.1, 0.0, 13.47], [-4.2, 0.0, 15.57], [-4.2, 2.97, 15.57], [-2.1, 2.97, 17.68], [-2.1, 0.0, 17.68], [-4.2, 0.0, 19.78], [-4.2, 2.97, 19.78], [-2.1, 2.97, 21.88], [-2.1, 0.0, 21.88], [-4.21, 0.2, 23.85], [-4.21, 2.94, 23.96], [-2.1, 3.07, 26.3], [-2.09, 5.91, 26.14], [-4.24, 0.16, 27.99], [-4.19, 2.96, 28.24], [-12.61, 0.17, 7.4], [-12.61, 2.89, 7.11], [-10.51, 3.04, 8.99], [-10.51, 5.88, 9.24], [-12.61, 0.19, 11.52], [-0.0, 2.92, 11.44], [-10.51, 2.97, 13.47], [-10.51, 0.0, 13.47], [0.0, 0.0, 15.57], [0.0, 2.97, 15.57], [-10.51, 2.97, 17.68], [-10.51, 0.0, 17.68], [0.0, 0.0, 19.78], [0.0, 2.97, 19.78], [-10.51, 2.97, 21.88], [-10.51, 0.0, 21.88], [-12.6, 0.18, 23.85], [-12.6, 2.94, 23.97], [-10.48, 3.06, 26.19], [-10.46, 5.89, 26.03], [-12.56, 0.14, 27.99], [-0.02, 2.89, 28.23], [-6.93, 2.72, 48.93], [-3.78, 3.34, 48.94], [-10.09, 5.16, 47.68], [-6.93, 0.89, 47.68], [-6.93, 3.76, 47.85], [-3.78, 2.3, 47.85], [-8.08, 4.81, 47.86], [-8.94, 1.25, 47.86], [-5.79, 4.81, 47.87], [-4.92, 1.25, 47.87], [-3.78, 3.2, 46.56], [-6.93, 2.86, 46.56], [-10.08, 5.75, 45.67], [-6.93, 0.31, 45.67], [-6.93, 2.33, 44.5], [-10.09, 3.72, 44.5], [-10.08, 0.78, 44.48], [-6.93, 5.28, 44.48], [-4.95, 1.77, 44.48], [-5.77, 4.29, 44.48], [-8.92, 1.78, 44.49], [-8.1, 4.28, 44.49], [-6.95, 0.3, 43.3], [-10.07, 5.76, 43.3], [-6.92, 2.79, 42.39], [-10.1, 3.27, 42.39], [-10.09, 5.28, 41.2], [-6.93, 0.78, 41.21], [-6.93, 3.76, 41.2], [-10.08, 2.3, 41.2], [-8.1, 4.76, 41.2], [-8.91, 1.31, 41.2], [-5.78, 4.77, 41.21], [-4.93, 1.29, 41.21], [-10.1, 3.27, 40.02], [-6.92, 2.79, 40.02], [-10.07, 5.77, 39.11], [-6.94, 0.3, 39.11], [-6.94, 2.31, 37.93], [-10.08, 3.75, 37.93], [-10.09, 0.78, 37.92], [-6.93, 5.28, 37.92], [-4.95, 1.78, 37.92], [-5.76, 4.28, 37.92], [-8.93, 1.8, 37.93], [-8.09, 4.27, 37.93], [-6.95, 0.3, 36.74], [-10.07, 5.76, 36.74], [-6.92, 2.79, 35.83], [-10.1, 3.27, 35.83], [-10.09, 5.29, 34.65], [-6.93, 0.77, 34.64], [-6.93, 3.75, 34.64], [-10.09, 2.31, 34.64], [-8.1, 4.75, 34.64], [-8.92, 1.31, 34.64], [-5.77, 4.76, 34.65], [-4.94, 1.3, 34.65], [-10.09, 3.28, 33.46], [-6.92, 2.78, 33.45], [-10.11, 5.79, 32.57], [-6.9, 0.26, 32.57], [-6.94, 2.24, 31.4], [-10.08, 3.82, 31.42], [-10.09, 0.78, 31.34], [-6.92, 5.27, 31.33], [-4.94, 1.81, 31.38], [-5.78, 4.23, 31.29], [-8.93, 1.8, 31.4], [-8.09, 4.26, 31.37], [-6.92, 0.32, 30.18], [-3.75, 5.76, 30.2], [-0.63, 2.72, 48.93], [-10.09, 3.34, 48.94], [-3.78, 5.16, 47.68], [-0.63, 0.89, 47.68], [-0.63, 3.76, 47.85], [-10.09, 2.3, 47.85], [-1.77, 4.81, 47.86], [-2.63, 1.25, 47.86], [-12.09, 4.81, 47.87], [-11.23, 1.25, 47.87], [-10.09, 3.2, 46.56], [-0.62, 2.86, 46.56], [-3.78, 5.75, 45.67], [-0.63, 0.31, 45.67], [-0.63, 2.33, 44.5], [-3.78, 3.72, 44.5], [-3.78, 0.78, 44.48], [-0.63, 5.28, 44.48], [-11.25, 1.77, 44.48], [-12.07, 4.29, 44.48], [-2.62, 1.78, 44.49], [-1.79, 4.28, 44.49], [-0.64, 0.3, 43.3], [-3.76, 5.76, 43.3], [-0.61, 2.79, 42.39], [-3.79, 3.27, 42.39], [-3.78, 5.28, 41.2], [-0.62, 0.78, 41.21], [-0.63, 3.76, 41.2], [-3.78, 2.3, 41.2], [-1.8, 4.76, 41.2], [-2.61, 1.31, 41.2], [-12.08, 4.77, 41.21], [-11.24, 1.29, 41.21], [-3.8, 3.27, 40.02], [-0.61, 2.79, 40.02], [-3.77, 5.77, 39.11], [-0.64, 0.3, 39.11], [-0.63, 2.31, 37.93], [-3.78, 3.75, 37.93], [-3.78, 0.78, 37.92], [-0.63, 5.28, 37.92], [-11.26, 1.78, 37.92], [-12.07, 4.28, 37.92], [-2.63, 1.8, 37.93], [-1.78, 4.27, 37.93], [-0.64, 0.3, 36.74], [-3.76, 5.76, 36.74], [-0.61, 2.79, 35.83], [-3.79, 3.27, 35.83], [-3.78, 5.28, 34.65], [-0.63, 0.77, 34.65], [-0.62, 3.75, 34.64], [-3.78, 2.31, 34.64], [-1.79, 4.75, 34.65], [-2.61, 1.31, 34.65], [-12.07, 4.76, 34.65], [-11.25, 1.3, 34.65], [-3.79, 3.28, 33.45], [-0.62, 2.79, 33.45], [-3.77, 5.78, 32.58], [-0.64, 0.26, 32.58], [-0.62, 2.26, 31.38], [-3.78, 3.79, 31.38], [-3.77, 0.8, 31.37], [-0.64, 5.26, 31.36], [-11.23, 1.83, 31.32], [-12.08, 4.26, 31.36], [-2.63, 1.83, 31.35], [-1.78, 4.22, 31.33], [-0.67, 0.31, 30.2], [-10.09, 5.75, 30.18]], "largest_force_eV_per_A": 0.072}, "run_times": ["structure search with the learned potential PET-MAD and D3 (210 atoms): 602 s on 16 vCPUs (AMD EPYC).", "r²SCAN+rVV10 potentials and edges of a bulk crystal in our DFT code, 2 runs (2 to 12 atoms): 3 to 5 s each on 16 vCPUs (AMD EPYC).", "HSE06 band edges of a bulk crystal in our DFT code, 2 runs (2 to 12 atoms): 5 to 14 s each on 16 vCPUs (AMD EPYC).", "r²SCAN+rVV10 relaxation of a slab in our DFT code, 3 runs (66 to 210 atoms): 130 to 1,553 s each on 16 vCPUs (AMD EPYC, Intel Xeon).", "r²SCAN+rVV10 single point of a slab in our DFT code, 3 runs (66 to 210 atoms): 49 to 252 s each on 16 vCPUs (AMD EPYC)."]}